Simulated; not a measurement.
{"reaction": "Ta(NH2)3I2 + NH3 → Ta(NH2)4I + HI", "what": "Protolysis in the gas: the NH2 of NH3 takes the place of I on Ta, and that leaves with its H.", "about": "One reaction of two uncharged molecules in the gas. The first is a precursor for atomic layer or chemical vapour deposition, a fragment of one or the product of its earlier exchanges, and the other a co-reactant, etchant, by-product or radical that it may meet. Such reactions run where doses overlap, and are only analogues of those on a surface. The reaction was listed by rule, so the same pair may react faster in another way, and its molecules may never have been made. Each is taken as a monomer, though some, such as BH3 and many of Al's, dimerise. Formulas show which atoms are joined, and no multiple bonds.", "method": {"program": "PySCF 2.15.1, in Gaussian basis sets with density fitting. Elements beyond Kr have scalar-relativistic core potentials, and lighter ones no relativity.", "search": "The learned potential OrbMol-v2 searched each molecule's shapes, conformers and spins. It sought the path from random guesses with the bonds half made, and by drawing the free molecules together, and followed each saddle down on both sides. Isomers of one complex are taken to interconvert freely.", "structures": "The lowest few forms of each molecule and the lowest path's saddles were relaxed in ωB97X-D3(BJ), in def2-TZVP with def2-SVP on C and H. So were that path's intermediates, and the reactants' complex and the deepest one where the potential binds them by over 34 kJ/mol, in one whole spin. That functional also gave the harmonic vibrations (by finite differences), the dipoles, the Mayer bond orders and the Hirshfeld charges, whose free atoms are spherical, spin-restricted Hartree–Fock ones.", "energies": "Single points on those structures in def2-TZVPD, with no counterpoise correction. ωB97M-V is the main method, and each molecule has the spin that is lowest in it. Open shells are unrestricted, and so is a singlet saddle, pair's complex or molecule with a partly filled d shell, where ωB97X-D3(BJ) finds that lower. Those states were tested for stability only in that functional, from which the others start. The d⁰ molecules of Cr, Ru and Os were tested too, unless a doubt says otherwise, but are taken as open shells only where all four functionals prefer that by 8 kJ/mol or more, since exact exchange favours it. Other singlet molecules are restricted and untested. r²SCAN has no exact exchange, and usually puts barriers too low. Spin–orbit coupling is left out, but for the levels of free O, OH and halogen atoms, which are from separate first-order PBE0 runs in our DFT code.", "CCSD(T)": "On restricted Hartree–Fock orbitals with a frozen core, in def2-TZVPP, plus MP2's change on going to def2-QZVPP. It isn't extrapolated to a complete basis. Transition metals' outer s and p shells, and the d shells of Ga to Br and In to I, are correlated in these valence bases with no counterpoise correction, which overbinds their saddles and complexes (by up to 26 kJ/mol, or 39%, in a few tests in MP2).", "thermal_terms": "Ideal gases at 1 bar, of rigid rotors with unscaled harmonic vibrations, each in one conformer. The entropy of modes under about 100 cm⁻¹ is damped by Grimme's formula. All the methods share these terms.", "rates": "Transition-state theory from the free reactants over each saddle, with Eckart's tunnelling. That is in series with their meeting, as hard spheres 5 Å across, and with the products' parting, by detailed balance with such a meeting (or for a single product, with its falling apart at kT/h). They're forward rates, in the limit of high pressure, with any complex in a steady state. An error of 10 kJ/mol changes one eightfold at 300 °C. The shared entropies' error can be tenfold too, and isn't in the spread."}, "known_errors": ["Against measurements on small molecules, ωB97M-V missed three of our five marks. Its reaction enthalpies are off by 7 kJ/mol on average (8%) in 27 cases with no transition metal, which passed, and by 20 (24%) in 14 with one, which missed. Its 16 rates of abstraction are off threefold on average, which passed. Its 12 other rates are off twentyfold, and their changes between like cases by 106%, which missed. The worst are its only two of transition metals: Ti(NMe2)4 with NH3 is ten million times too slow, for no known reason, and Fe(CO)4 with H2, which changes spin, 20,000 times too fast. Its 20 activation energies are off by 7 kJ/mol (42%), which missed. In that order CCSD(T), which lacks that Ti case, is off by 6%, 16%, elevenfold, eightfold and 21%. Four more cases have no calculated rate. Nearly all the rates are of silanes and germanes, and none is of Mo, W, Ru, Rh or Ir, nor of an exchange between centres, a silylation, an addition to an oxo or a transfer of O.", "In 47 random cases with a rate, most of them small, a separate search from other random starts gave one over ten times higher in 1 (2%), by 300,000 times, and over ten times lower in 2.", "DFT refines only the potential's lowest saddle for a stage, unless that fails. "], "molecules": {"Ta(NH2)3I2": {"spin": "singlet", "reacting_bonds": ["Ta–I 2.71 Å, order 0.94"], "charges_e": ["Ta +0.64"], "dipole_D": 1.51, "symmetry_number": 2}, "NH3": {"spin": "singlet", "reacting_bonds": ["H–N 1.01 Å, order 1.00"], "dipole_D": 1.7, "symmetry_number": 3}, "Ta(NH2)4I": {"spin": "singlet", "reacting_bonds": ["Ta–N 1.96 Å, order 1.31"], "charges_e": ["Ta +0.70"], "dipole_D": 5.43, "symmetry_number": 1}, "HI": {"spin": "singlet", "reacting_bonds": ["H–I 1.61 Å, order 0.99"], "dipole_D": 0.51, "symmetry_number": 1}}, "reaction_enthalpy_at_298_K_kJ_mol": {"ωB97M-V": 44.6, "PW6B95-D3(BJ)": 54.7, "PBE0-D3(BJ)": 55.1, "r²SCAN-D4": 50.0, "CCSD(T)": 50.6, "range": "10.5 kJ/mol, 21% of their mean size", "signs": "agree"}, "of_which_zero_point_kJ_mol": -8.7, "reaction_entropy_at_298_K_J_mol_K": 0.0, "ωB97M-V_reaction_free_energy_at_1_bar_kJ_mol": {"100 °C": 44.3, "200 °C": 43.7, "300 °C": 42.8, "400 °C": 41.7}, "paths": [{"whole_spin": "singlet", "tries": 272, "path": "The lowest found. A lower one may exist.", "stages": [{"imaginary_mode_cm-1": "154i", "enthalpy_over_the_free_reactants_at_298_K_kJ_mol": {"ωB97M-V": 28.6, "PW6B95-D3(BJ)": 32.8, "PBE0-D3(BJ)": 21.2, "r²SCAN-D4": 16.4, "CCSD(T)": 29.1, "range": "16.4 kJ/mol, 64% of their mean size", "signs": "agree"}, "of_which_zero_point_kJ_mol": -4.5, "entropy_at_298_K_J_mol_K": -149.0, "parting": ["Ta–I 4.21 Å, order 0.07", "H–N 1.68 Å, order 0.16"], "forming": ["Ta–N 2.06 Å, order 0.96", "H–I 1.70 Å, order 0.79"], "charge_on_the_first_reactants_atoms_e": 0.01, "structure_Å": "Ta 0.00 0.00 0.00; I -3.90 -1.51 -0.45; I 1.02 -1.79 -1.84; N 1.88 0.55 0.28; H 2.14 1.34 0.85; H 2.66 0.17 -0.23; N -0.63 -1.26 1.33; H -0.08 -1.69 2.07; H -1.55 -1.69 1.26; N -0.66 1.65 0.88; H -0.62 2.60 0.53; H -1.16 1.62 1.76; N -1.32 0.40 -1.53; H -2.60 -0.58 -1.05; H -1.16 0.07 -2.47; H -1.85 1.26 -1.54"}], "lowest_complexes_found": [{"what": "the reactants' complex", "enthalpy_over_the_free_reactants_at_298_K_kJ_mol": {"ωB97M-V": -93.3, "PW6B95-D3(BJ)": -89.6, "PBE0-D3(BJ)": -90.0, "r²SCAN-D4": -86.9, "range": "6.4 kJ/mol, 7% of their mean size", "signs": "agree"}, "entropy_at_298_K_J_mol_K": -146.2, "parting": ["Ta–I 2.79 Å, order 0.88", "H–N 1.02 Å, order 0.96"], "forming": ["Ta–N 2.36 Å, order 0.41", "H–I 2.91 Å, order 0.00"], "charge_on_the_first_reactants_atoms_e": -0.24}]}], "rates": {"°C": [100, 200, 300, 400], "log10_rate_constant_cm3_per_molecule_and_s": {"ωB97M-V": [-18.2, -17.2, -16.5, -16.0], "PW6B95-D3(BJ)": [-18.8, -17.7, -16.9, -16.3], "PBE0-D3(BJ)": [-17.6, -16.5, -15.9, -15.4], "r²SCAN-D4": [-16.9, -15.9, -15.4, -15.1], "CCSD(T)": [-18.3, -17.3, -16.6, -16.1], "range": [1.9, 1.8, 1.5, 1.2]}, "ωB97M-V_log10_chance_per_collision": [-9.0, -8.0, -7.4, -6.9], "ωB97M-V_limited_at_300_°C_by": "a saddle", "ωB97M-V_tunnelling_factor_at_the_highest_saddle": [1.0, 1.0, 1.0, 1.0]}, "run_times": ["search over shapes, conformers and spins, with the learned potential OrbMol-v2, 4 runs (2 to 14 atoms): 7 to 63 s each on 4 vCPUs (AMD EPYC, Intel Xeon).", "ωB97X-D3(BJ) relaxations and vibrations, and single points in four functionals, in PySCF, 2 runs (12 to 14 atoms): 791 to 1,349 s each on 8 vCPUs (AMD EPYC).", "ωB97X-D3(BJ) relaxations and vibrations, and single points in four functionals, in PySCF, 2 runs (2 to 4 atoms): 11 to 16 s each on 4 vCPUs (AMD EPYC).", "search for a reaction's path, with the learned potential OrbMol-v2, 2 runs (16 atoms): 580 to 681 s each on 16 vCPUs (AMD EPYC).", "ωB97X-D3(BJ) saddle search and vibrations, and single points in four functionals, in PySCF (16 atoms): 1,132 s on 16 vCPUs (AMD EPYC).", "ωB97X-D3(BJ) relaxation of a complex, its vibrations, and single points in four functionals, in PySCF (16 atoms): 1,660 s on 16 vCPUs (AMD EPYC).", "CCSD(T) in a triple-zeta basis, and MP2 in that and a quadruple-zeta one, in PySCF, 2 runs (12 to 16 atoms): 3,443 to 8,032 s each on 32 vCPUs (AMD EPYC).", "CCSD(T) in a triple-zeta basis, and MP2 in that and a quadruple-zeta one, in PySCF, 2 runs (2 to 4 atoms): 5 to 8 s each on 4 vCPUs (AMD EPYC).", "CCSD(T) in a triple-zeta basis, and MP2 in that and a quadruple-zeta one, in PySCF (14 atoms): 3,646 s on 16 vCPUs (AMD EPYC)."]}